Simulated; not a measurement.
{"formula": "Y5P4Se", "space_group": "C2/m", "property": "plasma frequency and Fermi velocity", "method": {"name": "r²SCAN", "program": "The DFT code and BoltzTraP2 26.3.1", "known_error": "In our tests on 28 metals, its plasma frequencies missed the measured ones by 13% in the median and were mostly too high, most of all in the magnets Fe and FeSn, at 1.7 and 2.6 times the measured."}, "notes": ["BoltzTraP2 interpolated the bands from 637 irreducible k-points. The sums over the Fermi surface are at 300 K, without spin–orbit coupling. The plasma frequency is Drude's, unscreened. All electrons are taken to have one mean free path λ, which isn't calculated. Correlations that make electrons heavier are left out."], "values": {"plasma_frequency_eV": 3.54, "rms_fermi_velocity_1e5_m_per_s": 7.86, "resistivity_times_mean_free_path_1e-16_ohm_m2": 31.5, "lowest_plasma_frequency_eV": 3.27, "highest_plasma_frequency_eV": 3.78, "resistivity_times_mean_free_path_along_best_axis_1e-16_ohm_m2": 28.3, "resistivity_times_mean_free_path_along_worst_axis_1e-16_ohm_m2": 36.7}, "structure": {"cell": {"a": 13.358, "b": 4.027, "c": 9.868, "beta": 119.52}, "sites": [["Y", "2a", 0, 0, 0], ["Y", "4i", 0.2039, 0, 0.8089], ["Y", "4i", 0.3945, 0, 0.6067], ["P", "4i", 0.2024, 0, 0.3001], ["P", "4i", 0.4018, 0, 0.103], ["Se", "2c", 0, 0, 0.5]], "relaxed_in": "r²SCAN", "starting_structure": "a guess, made by putting other elements into another crystal's structure, and relaxing or resizing it with learned potentials"}, "ground_state": {"method": "r²SCAN", "program": "dft", "energy_above_hull_meV_per_atom": 0, "magnetic_order": "none"}, "notes_on_the_results": {"notes": ["The plasma frequency is 3.78 eV along b, 3.56 at 13° from a and 3.27 at 13° from the normal to the ab plane, with a root mean square of 3.54. On their own k-mesh, these sums have 0.18 states per eV and atom at the Fermi level.", "The resistivity times λ is 28.3 × 10⁻¹⁶ Ω m² along b, 30.6 at 7° from a and 36.7 at 7° from the normal to the ab plane, with a harmonic mean of 31.5.", "The remaining notes are on the crystal's structure and ground state.", "An estimate puts this formula's other structure higher. It rests on a stored DFT result in the DFT code's r²SCAN+rVV10, shifted by a fit to the scale of the DFT code's r²SCAN. Only the shift depends on a structure that a learned potential relaxed."]}, "run_times": {"this_property": ["r²SCAN single point with band energies, 5 runs (10 atoms, 200 k-points): from 9 s (bands at 88 k-points) to 14 s (bands at 320 k-points) on 16 vCPUs (AMD EPYC), summing to 62 s.", "BoltzTraP2, band interpolation and Boltzmann transport, 3 runs (10 atoms, 3 bands): from 5 s (88 irreducible k-points) to 7 s (637 irreducible k-points) on 4 vCPUs (AMD EPYC), summing to 18 s.", "Together these used 18 vCPU-minutes."]}}